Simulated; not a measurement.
{"series": "Pairs of an interstitial H with a defect on a site of Ga in zinc-blende GaAs, at the charge +1", "what_changes": "the partner", "about": "These values are gathered from the members' own records, and the series may have further members that aren't given here. A pair of members is compared in the methods that have both. The methods disagree on it if two put it in opposite orders, each by more than any stated margin, and it's otherwise too close to tell if one is within that margin. Signs are counted likewise. A percentage is null where the mean size is within the margin. Agreement between methods doesn't show that they're right.", "quantities": [{"quantity": "the relaxation volume with the Fermi level tied to the conduction band's edge, in Å³", "methods_and_checks": ["Plane-wave PAW DFT, from supercells' stresses, with each method on its own lattice. Against measurements, and as a share of their mean size, HSE06 missed the volumes of 12 dopants in Si, Ge, GaAs and diamond by 20% on average, the pressure shifts of 16 levels in Si, Ge, GaAs and InP by 19%, and the traceless dipoles of 6 defects in Si and diamond by 26%, with every clear sign right. Most of those levels' shifts are largely the band's own. No other host was checked, and so no oxide or nitride."], "members": [{"member": "As on a site of Ga", "HSE06": 30.6, "DD-r²SCAN": 30.6, "r²SCAN": 30.5}, {"member": "B on a site of Ga", "HSE06": 9.5, "DD-r²SCAN": 9.8, "r²SCAN": 9.5}], "agreement": {"margin": 0.7, "all methods": {"on_each_member's_sign": {"agree": 2, "disagree": 0}, "on_each_pair's_order": {"agree": 1, "disagree": 0}}, "DD-r²SCAN against HSE06": {"on_each_member's_sign": {"agree": 2, "disagree": 0}, "on_each_pair's_order": {"agree": 1, "disagree": 0}, "mean_difference": 0.15, "mean_absolute_difference_as_percent_of_the_mean_size": 0.7, "mean_absolute_difference_in_changes_between_members_as_percent_of_their_mean_size": 1.4}, "r²SCAN against HSE06": {"on_each_member's_sign": {"agree": 2, "disagree": 0}, "on_each_pair's_order": {"agree": 1, "disagree": 0}, "mean_difference": -0.05, "mean_absolute_difference_as_percent_of_the_mean_size": 0.2, "mean_absolute_difference_in_changes_between_members_as_percent_of_their_mean_size": 0.5}}}]}